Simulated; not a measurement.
{"property": "cleavage with guests", "host": "Ru", "host_structure": "hcp", "plane": "(0 0 0 1)", "guest": "V on Ru sites", "coverage": "3.95 per nm², which is 1 in 4 of the plane's own cells", "series": ["The cleavage of hcp Ru on (0 0 0 1), with guests on Ru sites, 1 in 4 cells", "The cleavage of hcp Ru on (0 0 0 1), with V on Ru sites"], "definition": "The guests lie in an ordered sheet at the cut. The work of separation is the energy to part the crystal at a cut, per unit area, and so is the sum of the two new faces' energies. The rigid one moves the two sides apart with no atom relaxed, and the traction is its slope with the opening. The relaxed work's change for each guest is the guest's energy on the new face less that in the crystal, which is the segregation energy in Rice and Wang's theory of embrittlement. A negative one weakens the crystal. The number of guests is fixed, as in a fast fracture, and every cell is neutral. The relaxed work takes them from their lowest form in the crystal to their lowest on a face, and the rigid one parts the crystal as it has relaxed around them. The rigid values are those of one cut. The cut one layer further along, or one that leaves the guests on the other half, can be weaker. Other defects of the same atoms in the crystal, such as an interstitial guest beside a vacancy, weren't searched, and may be lower. The z axis is the plane's normal, so a slab's upper face is (0 0 0 1).", "method": "r²SCAN in VASP 6.6.1 (a patched build), on 32 sites that are 17.0 Å thick, in a cell of 5.41 × 5.41 Å at 60°, with about 12.5 Å of vacuum once they're apart. The learned potential PET-MAD ranked the plane's cuts, of which r²SCAN's lowest was taken, and searched the clean faces for a reconstruction in this cell. It then relaxed the guest from the faces' outermost Ru sites, and from each sort of Ru site in the crystal, in 22 relaxations. r²SCAN relaxed the lowest forms, and every value and structure here is DFT's. In the crystal the plane's lattice and the cell's lean were held, and its height relaxed on the coarser mesh, so the traction at no opening isn't quite zero. The guest started from 6 and 2 μB, which VASP spreads over all its valence electrons, so that its d shell gets under half. In the guest's relaxations, the host's own atoms were given moments only on a face whose clean form has some. Proposed forms in which a layer peels off, or a whole dense plane of a clean face slides onto other sites, were left out, since in a metastable crystal they begin another phase. The slab's middle, with 8 of its atoms, was held as in the crystal. The rest was relaxed on 25 k-points, and the energy is on 75 k-points, with Methfessel–Paxton smearing of 0.16 eV and, where its faces differ, a dipole correction. A relaxation had that only if the slab has a gap and its two vacuum levels differ by over 1 eV. The closed cell has the same points in the plane, and its cut was opened by lengthening its third vector, with fewer points along that as it opens, which can move the curve's tail by up to 3% of the work. All values are from plane waves to 600 eV and the PAW datasets Ru_sv_GW and V_sv_GW. Stresses were corrected for the basis's Pulay stress. Moments, parallel on each face, were tried on any d elements among the atoms that lose bonds. A magnetic state is given if it's over 4 meV lower, so where moments are just setting in, a traction can be too high by a few per cent of the peak. PBEsol, RPBE and r²SCAN+rVV10 repeated the key energies, and the traction at r²SCAN's peak, as single points on its structures, strained to their own lattices, but for r²SCAN+rVV10, which is on r²SCAN's. The other functionals had the starting moments of r²SCAN's magnetic states, and tried no others. Bader's charges are from critic2. Neighbours are listed out to 3.22 Å, or to 1.22 times the nearest one's distance if that is more, and gaps are those on the k-mesh. There is no spin–orbit coupling, zero-point motion or temperature.", "known_errors": "On the cases calculated so far, the main method missed its check against published measurements, most of them taken from abstracts or at second hand: against solutes' measured enthalpies of segregation to elements' surfaces, the sign was right in 63 of 69. The size was off by 85% (0.33 eV) at the median of 30, and typically 1.7 times the measured one, and the order was right in 87% of the pairs whose measurements differ by over 30%. In a few tests, a finer k-mesh, a thicker slab or single points in a second code, our DFT code, moved a guest's change in the relaxed work by about 0.01 eV, or under 1% of its cell's work. A harder search of 9 random cases moved none by over 0.01 eV. Those forms are included, but a face, or a guest on a site, may have a lower one too. The changes in the rigid work and the traction depend far more on the guest's form, and on how it lies to the cut: with N in AlN, two equally low forms give the first as 0.0 and −1.0 eV. ", "doubts": ["Some of these results are doubtful; see the notes after them."], "change_in_the_relaxed_work_eV_per_guest": {"r2SCAN": 0.07, "PBEsol": 0.04, "RPBE": 0.09, "r2SCAN+rVV10": 0.05}, "agreement_on_that_change": "The methods agree on the sign. They span 0.05 eV, or 80% of their mean size.", "change_in_the_relaxed_work_percent": {"r2SCAN": 0.8, "PBEsol": 0.4, "RPBE": 1.1, "r2SCAN+rVV10": 0.5}, "change_in_the_rigid_work_eV_per_guest": {"r2SCAN": 0.09, "PBEsol": 0.1, "RPBE": 0.15, "r2SCAN+rVV10": 0.05}, "change_in_the_peak_traction_percent": {"r2SCAN": 0.3, "PBEsol": -0.4, "RPBE": -0.2, "r2SCAN+rVV10": 0.1}, "agreement_on_the_traction's_change": "Every method is within 1.5 percentage points of zero.", "relaxed_work_of_separation_J_per_m2": {"with_guests": {"r2SCAN": 5.78, "PBEsol": 6.15, "RPBE": 4.92, "r2SCAN+rVV10": 6.56}, "clean": {"r2SCAN": 5.74, "PBEsol": 6.12, "RPBE": 4.87, "r2SCAN+rVV10": 6.53}}, "peak_traction_GPa": {"with_guests": {"r2SCAN": 39.7, "PBEsol": 41.9, "RPBE": 34.8, "r2SCAN+rVV10": 42.0}, "clean": {"r2SCAN": 39.6, "PBEsol": 42.1, "RPBE": 34.9, "r2SCAN+rVV10": 42.0}}, "cut": {"bonds_broken_in_the_cell": "12 Ru–Ru of 2.64 Å", "outermost_atoms": "4 Ru on both faces", "gap_between_its_atomic_planes_ang": 2.13}, "perfect_crystal_r2SCAN": {"space_group": "P6_3/mmc (194)", "conventional_cell_to_which_the_indices_refer": {"a_ang": 2.704, "c_ang": 4.26, "gamma": 120.0}, "atoms": [{"element": "Ru", "neighbours_ang": "6 Ru at 2.641, 6 Ru at 2.704", "bader_charge_e": 0.0}]}, "guest_in_the_crystal_r2SCAN": {"distance_from_the_cut's_middle_ang": 1.06, "neighbours_ang": "6 Ru at 2.636, 6 Ru at 2.704", "bader_charge_e": 1.16, "expansion_along_the_normal_on_the_coarser_mesh_ang": -0.05, "that_on_the_finer_mesh_estimated_from_its_remaining_stress_ang": 0.01, "starts_on_the_coarser_mesh": [{"start": "one of the search's, from 6 μB on the guest", "ended": "as the one given"}, {"start": "one of the search's, from 2 μB on the guest", "energy_eV": 0.0}], "structure": {"cell_ang": [[5.408, 0.0, 0.0], [2.704, 4.684, 0.0], [0.0, 0.0, 16.992]], "atoms_ang": ["Ru -1.352 -0.778 1.065", "Ru -1.352 0.781 3.175", "Ru -1.352 -0.779 5.312", "Ru -1.352 0.781 7.434", "Ru -1.352 -0.779 9.556", "Ru -1.352 0.781 11.693", "Ru -1.352 -0.778 13.803", "Ru -0.003 1.560 1.065", "Ru -0.008 3.127 3.195", "Ru -0.001 1.560 5.312", "Ru -0.003 3.124 7.434", "Ru -0.001 1.560 9.556", "Ru -0.008 3.127 11.673", "Ru -0.003 1.560 13.803", "Ru -0.013 3.130 15.930", "Ru 1.352 -0.781 1.055", "Ru 1.352 0.772 3.195", "Ru 1.352 -0.781 5.307", "Ru 1.352 0.777 7.434", "Ru 1.352 -0.781 9.560", "Ru 1.352 0.772 11.673", "Ru 1.352 -0.781 13.812", "Ru 1.352 0.765 15.930", "Ru 2.707 1.560 1.065", "Ru 2.712 3.127 3.195", "Ru 2.706 1.560 5.312", "Ru 2.707 3.124 7.434", "Ru 2.706 1.560 9.556", "Ru 2.712 3.127 11.673", "Ru 2.707 1.560 13.803", "Ru 2.717 3.130 15.930", "V -1.352 0.781 15.930"]}}, "guest_on_a_face_r2SCAN": {"face": "upper", "height_over_the_host's_outermost_atom_ang": -0.07, "neighbours_ang": "3 Ru at 2.510, 6 Ru at 2.705", "bader_charge_e": 1.06, "moment_muB": 0.41, "work_function_eV": {"upper_face": 4.85, "lower_face": 4.99}, "moment_muB_per_cell": 0.3, "starts_on_the_coarser_mesh": [{"start": "one of the search's, from 6 μB on the guest", "ended": "as the one given"}, {"start": "one of the search's, from 2 μB on the guest", "energy_eV": 0.0}], "structure": {"cell_ang": [[5.408, 0.0, 0.0], [2.704, 4.684, 0.0], [0.0, 0.0, 27.4]], "atoms_ang": ["Ru -1.351 -0.780 6.337", "Ru -1.351 0.780 8.380", "Ru -1.351 -0.780 10.519", "Ru -1.351 0.780 12.641", "Ru -1.351 -0.781 14.771", "Ru -1.351 0.780 16.895", "Ru -1.351 -0.764 19.038", "Ru 0.001 1.561 6.337", "Ru 0.000 3.123 8.377", "Ru 0.001 1.561 10.519", "Ru 0.001 3.122 12.641", "Ru 0.001 1.561 14.771", "Ru -0.014 3.131 16.881", "Ru -0.014 1.552 19.038", "Ru 0.001 3.122 21.090", "Ru 1.353 -0.781 6.340", "Ru 1.353 0.780 8.377", "Ru 1.353 -0.781 10.516", "Ru 1.353 0.780 12.641", "Ru 1.353 -0.781 14.771", "Ru 1.353 0.763 16.881", "Ru 1.353 -0.781 19.050", "Ru 1.353 0.781 21.090", "Ru 2.706 1.561 6.337", "Ru 2.706 3.123 8.377", "Ru 2.706 1.561 10.519", "Ru 2.705 3.122 12.641", "Ru 2.705 1.561 14.771", "Ru 2.720 3.131 16.881", "Ru 2.720 1.552 19.038", "Ru 2.705 3.122 21.090", "V -1.351 0.780 21.017"]}}, "clean_slab_r2SCAN": {"work_function_eV": 4.99, "largest_move_from_the_crystal's_sites_ang": 0.09}, "rigid_opening_with_guests_r2SCAN": {"columns": ["opening_ang", "energy_J_per_m2", "traction_GPa", "largest_moment_muB"], "rows": ["0 | 0.0 | -0.87 | –", "0.25 | 0.47 | 32.3 | –", "0.45 | 1.201 | 39.2 | –", "0.54 | 1.555 | 39.7 | –", "0.65 | 1.988 | 39.0 | –", "0.9 | 2.912 | 34.6 | –", "1.4 | 4.312 | 22.0 | 0.99", "2.2 | 5.437 | 8.04 | 1.14", "apart | 5.971 | – | 1.19"]}, "rigid_opening_clean_r2SCAN": {"columns": ["opening_ang", "energy_J_per_m2", "traction_GPa"], "rows": ["0 | 0.0 | 0.15", "0.25 | 0.514 | 33.9", "0.45 | 1.261 | 39.5", "0.5 | 1.456 | 39.6", "0.65 | 2.04 | 38.6", "0.9 | 2.95 | 34.0", "1.4 | 4.334 | 21.6", "2.2 | 5.421 | 7.57", "apart | 5.916 | –"]}, "notes_on_the_results": {"doubts": ["From either of two starts, a single point for PBEsol's value kept under half the moments of the state that it repeats, so it may be another magnetic state's.", "From either of two starts, a single point for RPBE's value kept under half the moments of the state that it repeats, so it may be another magnetic state's.", "r²SCAN gave the host's atoms at the faces moments of up to 0.32 μB, though the crystal isn't a magnet. It tends to overstate metals' magnetism."]}, "run_times": ["r²SCAN relaxation of the crystal, in VASP (2 atoms): 491 s on 16 vCPUs (AMD EPYC).", "a search of cuts and their faces on the learned potential PET-MAD (8 atoms): 147 s on 16 vCPUs (AMD EPYC).", "r²SCAN relaxation of a slab, in VASP (8 atoms): 353 s on 16 vCPUs (AMD EPYC).", "r²SCAN trial of moments, in VASP (8 atoms): 485 s on 16 vCPUs (AMD EPYC).", "r²SCAN relaxation of a slab, from a shake, in VASP (8 atoms): 817 s on 16 vCPUs (AMD EPYC).", "a search of faces in a wider cell on the learned potential PET-MAD (32 atoms): 318 s on 16 vCPUs (AMD EPYC).", "r²SCAN relaxation of a slab, in VASP, 3 runs (32 atoms): 569 to 9,159 s each on 32 vCPUs (AMD EPYC, Intel Xeon).", "r²SCAN trial of moments, in VASP, 5 runs (32 atoms): 1,707 to 3,075 s each on 32 vCPUs (AMD EPYC).", "r²SCAN relaxation of a slab, from a shake, in VASP (32 atoms): 7,187 s on 32 vCPUs (AMD EPYC).", "a search of a guest's sites on the learned potential PET-MAD (32 atoms): 80 s on 16 vCPUs (AMD EPYC).", "r²SCAN single point of the closed cell, in VASP, 3 runs (32 atoms): 388 to 937 s each on 32 vCPUs (AMD EPYC, Intel Xeon).", "r²SCAN single point of a slab, in VASP, 4 runs (32 atoms): 1,122 to 6,343 s each on 32 vCPUs (AMD EPYC, Intel Xeon).", "r²SCAN single point of a partly opened cut, in VASP, 14 runs (32 atoms): 675 to 7,970 s each on 32 vCPUs (AMD EPYC, Intel Xeon).", "PBEsol relaxation of the crystal, in VASP (2 atoms): 73 s on 16 vCPUs (AMD EPYC).", "PBEsol single point of the closed cell, in VASP, 2 runs (32 atoms): 603 to 787 s each on 32 vCPUs (AMD EPYC).", "PBEsol single point of a slab, in VASP, 6 runs (32 atoms): 513 to 3,298 s each on 32 vCPUs (AMD EPYC).", "PBEsol single point of a partly opened cut, in VASP, 2 runs (32 atoms): 635 to 696 s each on 32 vCPUs (AMD EPYC).", "RPBE relaxation of the crystal, in VASP (2 atoms): 80 s on 16 vCPUs (AMD EPYC).", "RPBE single point of the closed cell, in VASP, 2 runs (32 atoms): 591 to 897 s each on 32 vCPUs (AMD EPYC).", "RPBE single point of a slab, in VASP, 6 runs (32 atoms): 513 to 3,965 s each on 32 vCPUs (AMD EPYC).", "RPBE single point of a partly opened cut, in VASP, 2 runs (32 atoms): 788 to 869 s each on 32 vCPUs (AMD EPYC).", "r²SCAN+rVV10 single point of the closed cell, in VASP, 2 runs (32 atoms): 766 to 1,001 s each on 32 vCPUs (AMD EPYC).", "r²SCAN+rVV10 single point of a slab, in VASP, 4 runs (32 atoms): 769 to 4,618 s each on 32 vCPUs (AMD EPYC).", "r²SCAN+rVV10 single point of a partly opened cut, in VASP, 2 runs (32 atoms): 1,291 to 1,484 s each on 32 vCPUs (AMD EPYC, Intel Xeon).", "r²SCAN relaxation of the crystal with its guest, in VASP, 2 runs (32 atoms): 3,306 to 3,874 s each on 32 vCPUs (AMD EPYC)."]}